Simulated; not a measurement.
{"series": "Thermal ALD on Ir(100) with NH3", "what_changes": "the metal's precursor", "about": "These values are gathered from the members' own records, and the series may have further members that aren't given here. A pair of members is compared in the methods that have both. The methods disagree on it if two put it in opposite orders, each by more than any stated margin, and it's otherwise too close to tell if one is within that margin. Signs are counted likewise. A percentage is null where the mean size is within the margin. Agreement between methods doesn't show that they're right.", "quantities": [{"quantity": "the lowest temperature at which the film grows, limited or not, in K", "methods_and_checks": ["Our own mean-field simulations of thermal ALD on one face of the film, every 25 °C from 50 to 650 °C, with rate constants from plane-wave DFT: rev-vdW-DF2's structures and vibrations, and each functional's single points. Doses are 10 Pa of the precursor for 2 s and 100 Pa of each co-reactant for 10 s. optB88-vdW is close kin to rev-vdW-DF2, and RPBE has no dispersion, which can give a molecule a false barrier to landing. The model has only the film's own surface and buries free carbon only where a quantity says so, so it can miss the decomposition that ends a real window. It assumes that by-products never return, so that an uphill cycle can run, that a dose of Si or B limits itself, and that just one layer of a compound film can react in a cycle, and mixes freely. It also assumes that H and a co-reactant's own species don't crowd the precursor's, though in DFT's layers they do. Many windows rest on that, so a note gives rev-vdW-DF2's value with shared crowding where it differs. Each cycle has its own list of steps, whose choice can change a carbon-bearing precursor's growth hundreds of times, and decide whether there is any. A full layer can jam, since a step's products need their whole size in it, which can give a false lack of growth. Growth can be very sensitive to those sizes: making one residue 7% smaller cut one cycle's a hundredfold, and giving fragments that differ only in H their own sizes, in place of one, moved some onsets by over 200 K, in several functionals alike. Growth counts as the film's where it's near its composition, the precursor doesn't go on depositing with its residues, and no one foreign solid stays favoured, with over one atom a nm² of its foreign elements on the face, through all the doses (in unlimited growth, the precursor's) of the last cycle, or of most of the last ones where they swing. One usually is after some dose, so a real film may be impure. Growth doesn't count as self-limited where a longer dose of the precursor, or of a co-reactant with Al or Zn, was found to raise the deposit steeply, to several layers. All four functionals put every checked deposition from a halide, a carbonyl or RuO4 too far uphill, by about half of its enthalpy's mean size, so a lack of growth, or etching, may be false even where they agree. This model missed our pass mark against published processes (70% of each outcome right, and temperatures within 50 K, better than guessing their median and 75% in order). So did an earlier version, whose cases guided its changes. It ran at its own doses, on flat faces, and is fitted to no case, but wasn't built blind to any. Growth counted, self-limited or not, at any temperature that the paper tried, unless one foreign solid stayed favoured. The figures are rev-vdW-DF2's. Its new cases are too few for a pass. Of 6 processes that grew the metal, it grew it in 3, but all of those are just old cases with one more dose. In 6 that grew an oxide or a nitride, it grew no metal, but nothing else either. For 7 precursors, its temperatures of decomposition were a mean 219 K from the published ones (42% of the absolute temperature; +162 K with its sign), or 120 K (23%; +40 K) if their carbon can become graphite, against 85 K for guessing their median. Many of the published ones are only upper bounds, and one is disputed. On the old cases, which are no test of the changes, it grew the metal in 19 of the 24 that did (RPBE in 4, and rev-vdW-DF2 in 2 if every adsorbate crowds every other), and wrongly in 3 of the 11 that didn't. It was off by 78 K (16%; +58 K) in 18 lowest reported temperatures of growth, against 47 K for guessing, and by 267 K (50%; +255 K) in 8 of decomposition, or 126 K (24%; +37 K) with graphite, against 86 K. Temperatures outside 50 to 650 °C count as those ends, and without graphite 9 of the 15 precursors didn't decompose below 650 °C. Most of the processes that grew the metal burn the ligands of Ru, Rh or Ir, and none confirms the model's growth from a chloride, or of a silicide or an aluminide. The model also missed our pass mark on published processes for Co, Cu, Ni, Pt, W and four nitrides, with no silicide or aluminide among them. They were listed beforehand, but the model was then changed after runs on closely related cycles, and a few weren't calculated. In rev-vdW-DF2 it grew the metal in 13 of 15 that did (7 if every adsorbate crowds every other, and 4 in RPBE), though two of those were only a Cu precursor's own decomposition. The count stayed at 13 until more of nitrogen's steps were added, which made it 14, but that came after these results had been seen, so the gain is no test. It grew the metal in just 2 of 12 more that had been set aside as poorer tests. It grew a conducting nitride in 2 of 10 that did, and only from 450 °C. Of 28 that gave an oxide, another nitride or nothing, it wrongly grew the conductor in 11 (4 with that crowding), and nothing in 14. With O₂ or O₃ as the only co-reactant, all 12 processes of Co, Cu, Ni and W really gave oxides, but it gave the metal in 7. It was off by a mean 122 K (23% of the absolute temperature; +89 K with its sign) in 11 lowest reported temperatures of growth, most of all on the nitrides, against 79 K for guessing their median. In 11 temperatures of decomposition, many only bounds and none on Cu or Ni, it was off by 264 K (51%; +264 K), or 135 K (26%; +84 K) with graphite, against 66 K. Those figures count as 650 °C the 2 that didn't grow below that, and the 7 that didn't decompose (1 with graphite)."], "members": [{"member": "Ir(C2H4)2(acac)", "note": "With shared crowding, none. At 375 °C rev-vdW-DF2 favours solid C after Ir(C2H4)2(acac), by 1.10 eV an atom. The model keeps such atoms on top, for another dose to remove, so a real film may be less pure, or that solid. As the precursor lands, a ligand already lets go of much of its hold on the metal, so its binding includes that, and its first barriers aren't those of the whole molecule. Whether a search finds such a form is partly chance, and can make similar precursors' binding differ by over 2 eV. The precursor's carbon has no sink in the model's main runs, so any that stays shuts the face, and limits the growth by assumption. A lack of deposition by the precursor alone, or a window's upper end, is therefore no sign that it's stable. In the other limit, if its carbon can also become graphite with no barrier, which may be too easy, the precursor alone first goes on depositing at 175 °C in rev-vdW-DF2. Only bare C atoms and chains become graphite, so any other fragments can jam the face, and delay that by over 100 K. At 300 to 325 °C in optB88-vdW the cycles don't settle, but swing, and their mean is given. Such swings need the model's uniform layer, and may not be real.", "rev-vdW-DF2": 623.0, "r²SCAN+rVV10": 648.0, "RPBE": 773.0}, {"member": "Ir(C2H4)2Cp", "note": "None up to 923 K in RPBE. With shared crowding, none. How much of it would form wasn't calculated. At 375 °C rev-vdW-DF2 favours solid C after Ir(C2H4)2Cp, by 1.01 eV an atom. The model keeps such atoms on top, for another dose to remove, so a real film may be less pure, or that solid. The precursor's carbon has no sink in the model's main runs, so any that stays shuts the face, and limits the growth by assumption. A lack of deposition by the precursor alone, or a window's upper end, is therefore no sign that it's stable. In the other limit, if its carbon can also become graphite with no barrier, which may be too easy, the precursor alone first goes on depositing at 250 °C in rev-vdW-DF2. Only bare C atoms and chains become graphite, so any other fragments can jam the face, and delay that by over 100 K. At 325 to 350 °C in rev-vdW-DF2; 300 to 325 °C in optB88-vdW the cycles don't settle, but swing, and their mean is given. Such swings need the model's uniform layer, and may not be real.", "rev-vdW-DF2": 623.0, "r²SCAN+rVV10": 648.0, "optB88-vdW": 623.0}, {"member": "Ir(CH2CHCH2)(CO)3", "note": "None up to 923 K in rev-vdW-DF2, r²SCAN+rVV10 and optB88-vdW. The cycles already deposit from 498 K in rev-vdW-DF2 (solid C), 473 K in r²SCAN+rVV10 (solid C), 473 K in optB88-vdW (solid C) and 698 K in RPBE (solid C), and only the favouring of that solid keeps this from counting. How much of it would form wasn't calculated. As the precursor lands, a ligand already lets go of much of its hold on the metal, so its binding includes that, and its first barriers aren't those of the whole molecule. Whether a search finds such a form is partly chance, and can make similar precursors' binding differ by over 2 eV. The precursor's carbon has no sink in the model's main runs, so any that stays shuts the face, and limits the growth by assumption. A lack of deposition by the precursor alone, or a window's upper end, is therefore no sign that it's stable. In the other limit, if its carbon can also become graphite with no barrier, which may be too easy, the precursor alone first goes on depositing at 175 °C in rev-vdW-DF2. Only bare C atoms and chains become graphite, so any other fragments can jam the face, and delay that by over 100 K.", "RPBE": 748.0}, {"member": "Ir(CH2CHCH2)3", "note": "With shared crowding, none. How much of it would form wasn't calculated. At 375 °C rev-vdW-DF2 favours solid C after Ir(CH2CHCH2)3, by 1.09 eV an atom. The model keeps such atoms on top, for another dose to remove, so a real film may be less pure, or that solid. The precursor's carbon has no sink in the model's main runs, so any that stays shuts the face, and limits the growth by assumption. A lack of deposition by the precursor alone, or a window's upper end, is therefore no sign that it's stable. In the other limit, if its carbon can also become graphite with no barrier, which may be too easy, the precursor alone first goes on depositing at 150 °C in rev-vdW-DF2. Only bare C atoms and chains become graphite, so any other fragments can jam the face, and delay that by over 100 K. At 300 °C in optB88-vdW the cycles don't settle, but swing, and their mean is given. Such swings need the model's uniform layer, and may not be real.", "rev-vdW-DF2": 623.0, "r²SCAN+rVV10": 673.0, "optB88-vdW": 623.0, "RPBE": 873.0}, {"member": "Ir(CH2CHCHCH2)Cp", "note": "None up to 923 K in RPBE. With shared crowding, none. At 375 °C rev-vdW-DF2 favours solid C after Ir(CH2CHCHCH2)Cp, by 1.11 eV an atom. The model keeps such atoms on top, for another dose to remove, so a real film may be less pure, or that solid. The precursor's carbon has no sink in the model's main runs, so any that stays shuts the face, and limits the growth by assumption. A lack of deposition by the precursor alone, or a window's upper end, is therefore no sign that it's stable. In the other limit, if its carbon can also become graphite with no barrier, which may be too easy, the precursor alone first goes on depositing at 225 °C in rev-vdW-DF2. Only bare C atoms and chains become graphite, so any other fragments can jam the face, and delay that by over 100 K. At 325 to 350 °C in rev-vdW-DF2; 350 °C in optB88-vdW the cycles don't settle, but swing, and their mean is given. Such swings need the model's uniform layer, and may not be real.", "rev-vdW-DF2": 623.0, "r²SCAN+rVV10": 648.0, "optB88-vdW": 623.0}, {"member": "Ir(EtCp)(chd)", "note": "None up to 923 K in RPBE. With shared crowding, none. How much of it would form wasn't calculated. At 375 °C, in most or all of the last cycles, rev-vdW-DF2 favours solid C after Ir(EtCp)(chd), by 0.87 eV an atom. The model keeps such atoms on top, for another dose to remove, so a real film may be less pure, or that solid. The precursor's carbon has no sink in the model's main runs, so any that stays shuts the face, and limits the growth by assumption. A lack of deposition by the precursor alone, or a window's upper end, is therefore no sign that it's stable. In the other limit, if its carbon can also become graphite with no barrier, which may be too easy, the precursor alone first goes on depositing at 300 °C in rev-vdW-DF2. Only bare C atoms and chains become graphite, so any other fragments can jam the face, and delay that by over 100 K. At 350 to 375 °C in rev-vdW-DF2; 325 to 350 °C in optB88-vdW the cycles don't settle, but swing, and their mean is given. Such swings need the model's uniform layer, and may not be real.", "rev-vdW-DF2": 623.0, "r²SCAN+rVV10": 673.0, "optB88-vdW": 623.0}, {"member": "Ir(EtCp)(cod)", "note": "None up to 923 K in RPBE. With shared crowding, none. At 375 °C, in most or all of the last cycles, rev-vdW-DF2 favours solid C after Ir(EtCp)(cod), by 0.83 eV an atom. The model keeps such atoms on top, for another dose to remove, so a real film may be less pure, or that solid. The precursor's carbon has no sink in the model's main runs, so any that stays shuts the face, and limits the growth by assumption. A lack of deposition by the precursor alone, or a window's upper end, is therefore no sign that it's stable. In the other limit, if its carbon can also become graphite with no barrier, which may be too easy, the precursor alone first goes on depositing at 325 °C in rev-vdW-DF2. Only bare C atoms and chains become graphite, so any other fragments can jam the face, and delay that by over 100 K. At 350 to 375 °C in rev-vdW-DF2; 375 °C in r²SCAN+rVV10; 350 °C in optB88-vdW the cycles don't settle, but swing, and their mean is given. Such swings need the model's uniform layer, and may not be real.", "rev-vdW-DF2": 623.0, "r²SCAN+rVV10": 673.0, "optB88-vdW": 623.0}, {"member": "Ir(MeCp)(chd)", "note": "With shared crowding, none. The cycles already deposit from 573 K in rev-vdW-DF2 (solid C), 623 K in r²SCAN+rVV10 (solid C) and 523 K in optB88-vdW (solid C), and only the favouring of that solid keeps this from counting. How much of it would form wasn't calculated. At 400 °C rev-vdW-DF2 favours solid C after Ir(MeCp)(chd), by 0.93 eV an atom. The model keeps such atoms on top, for another dose to remove, so a real film may be less pure, or that solid. As the precursor lands, a ligand already lets go of much of its hold on the metal, so its binding includes that, and its first barriers aren't those of the whole molecule. Whether a search finds such a form is partly chance, and can make similar precursors' binding differ by over 2 eV. The precursor's carbon has no sink in the model's main runs, so any that stays shuts the face, and limits the growth by assumption. A lack of deposition by the precursor alone, or a window's upper end, is therefore no sign that it's stable. In the other limit, if its carbon can also become graphite with no barrier, which may be too easy, the precursor alone first goes on depositing at 325 °C in rev-vdW-DF2. Only bare C atoms and chains become graphite, so any other fragments can jam the face, and delay that by over 100 K. At 350 to 375 °C in rev-vdW-DF2 the cycles don't settle, but swing, and their mean is given. Such swings need the model's uniform layer, and may not be real.", "rev-vdW-DF2": 648.0, "r²SCAN+rVV10": 673.0, "optB88-vdW": 648.0, "RPBE": 748.0}, {"member": "Ir(MeCp)(cod)", "note": "None up to 923 K in RPBE. With shared crowding, none. The cycles already deposit from 623 K in rev-vdW-DF2 (solid C), and only the favouring of that solid keeps this from counting. How much of it would form wasn't calculated. At 400 °C rev-vdW-DF2 favours solid C after Ir(MeCp)(cod), by 0.92 eV an atom. The model keeps such atoms on top, for another dose to remove, so a real film may be less pure, or that solid. The precursor's carbon has no sink in the model's main runs, so any that stays shuts the face, and limits the growth by assumption. A lack of deposition by the precursor alone, or a window's upper end, is therefore no sign that it's stable. In the other limit, if its carbon can also become graphite with no barrier, which may be too easy, the precursor alone first goes on depositing at 325 °C in rev-vdW-DF2. Only bare C atoms and chains become graphite, so any other fragments can jam the face, and delay that by over 100 K. At 350 to 375 °C in rev-vdW-DF2; 350 °C in optB88-vdW the cycles don't settle, but swing, and their mean is given. Such swings need the model's uniform layer, and may not be real.", "rev-vdW-DF2": 648.0, "r²SCAN+rVV10": 673.0, "optB88-vdW": 623.0}, {"member": "Ir(acac)(CO)2", "note": "With shared crowding, 923 K. The cycles already deposit from 573 K in optB88-vdW (solid C) and 723 K in RPBE (solid C), and only the favouring of that solid keeps this from counting. How much of it would form wasn't calculated. At 375 °C rev-vdW-DF2 favours solid C after Ir(acac)(CO)2, by 1.00 eV an atom. The model keeps such atoms on top, for another dose to remove, so a real film may be less pure, or that solid. The precursor's carbon has no sink in the model's main runs, so any that stays shuts the face, and limits the growth by assumption. A lack of deposition by the precursor alone, or a window's upper end, is therefore no sign that it's stable. In the other limit, if its carbon can also become graphite with no barrier, which may be too easy, the precursor alone first goes on depositing at 175 °C in rev-vdW-DF2. Only bare C atoms and chains become graphite, so any other fragments can jam the face, and delay that by over 100 K. At 300 to 325 °C in optB88-vdW the cycles don't settle, but swing, and their mean is given. Such swings need the model's uniform layer, and may not be real.", "r²SCAN+rVV10": 648.0, "optB88-vdW": 623.0, "RPBE": 748.0}, {"member": "Ir(acac)3", "note": "None up to 923 K in RPBE. With shared crowding, 673 K. At 375 °C rev-vdW-DF2 favours solid C after Ir(acac)3, by 0.36 eV an atom. The model keeps such atoms on top, for another dose to remove, so a real film may be less pure, or that solid. The precursor's carbon has no sink in the model's main runs, so any that stays shuts the face, and limits the growth by assumption. A lack of deposition by the precursor alone, or a window's upper end, is therefore no sign that it's stable. In the other limit, if its carbon can also become graphite with no barrier, which may be too easy, the precursor alone first goes on depositing at 250 °C in rev-vdW-DF2. Only bare C atoms and chains become graphite, so any other fragments can jam the face, and delay that by over 100 K. Near or below the simulated amounts of C*, DFT's layers rebuild the face or react, so their saturation is unsure, and a real face may go on reacting.", "rev-vdW-DF2": 623.0, "r²SCAN+rVV10": 673.0}, {"member": "Ir(cod)Cp", "note": "None up to 923 K in RPBE. With shared crowding, none. At 375 °C, in most or all of the last cycles, rev-vdW-DF2 favours solid C after Ir(cod)Cp, by 0.92 eV an atom. The model keeps such atoms on top, for another dose to remove, so a real film may be less pure, or that solid. The precursor's carbon has no sink in the model's main runs, so any that stays shuts the face, and limits the growth by assumption. A lack of deposition by the precursor alone, or a window's upper end, is therefore no sign that it's stable. In the other limit, if its carbon can also become graphite with no barrier, which may be too easy, the precursor alone first goes on depositing at 300 °C in rev-vdW-DF2. Only bare C atoms and chains become graphite, so any other fragments can jam the face, and delay that by over 100 K. At 325 to 375 °C in rev-vdW-DF2; 350 °C in optB88-vdW the cycles don't settle, but swing, and their mean is given. Such swings need the model's uniform layer, and may not be real.", "rev-vdW-DF2": 623.0, "r²SCAN+rVV10": 673.0, "optB88-vdW": 623.0}, {"member": "Ir(hfac)(CO)2", "note": "With shared crowding, none. The cycles already deposit from 573 K in optB88-vdW (solid C) and 723 K in RPBE (solid C), and only the favouring of that solid keeps this from counting. How much of it would form wasn't calculated. At 375 °C rev-vdW-DF2 favours solid C after Ir(hfac)(CO)2, by 0.73 eV an atom. The model keeps such atoms on top, for another dose to remove, so a real film may be less pure, or that solid. The precursor's carbon has no sink in the model's main runs, so any that stays shuts the face, and limits the growth by assumption. A lack of deposition by the precursor alone, or a window's upper end, is therefore no sign that it's stable. In the other limit, if its carbon can also become graphite with no barrier, which may be too easy, the precursor alone still stops up to 650 °C in rev-vdW-DF2. Other residues, or fragments that don't reach bare C, can still shut the face, so that is no sign of stability either. At 325 °C in rev-vdW-DF2; 300 to 325 °C in optB88-vdW; 375 to 400 and 475 °C in RPBE the cycles don't settle, but swing, and their mean is given. Such swings need the model's uniform layer, and may not be real.", "r²SCAN+rVV10": 648.0, "optB88-vdW": 623.0, "RPBE": 748.0}, {"member": "IrCp(CO)2", "note": "With shared crowding, none. How much of it would form wasn't calculated. At 400 °C rev-vdW-DF2 favours solid C after IrCp(CO)2, by 1.30 eV an atom. The model keeps such atoms on top, for another dose to remove, so a real film may be less pure, or that solid. As the precursor lands, a ligand already lets go of much of its hold on the metal, so its binding includes that, and its first barriers aren't those of the whole molecule. Whether a search finds such a form is partly chance, and can make similar precursors' binding differ by over 2 eV. The precursor's carbon has no sink in the model's main runs, so any that stays shuts the face, and limits the growth by assumption. A lack of deposition by the precursor alone, or a window's upper end, is therefore no sign that it's stable. In the other limit, if its carbon can also become graphite with no barrier, which may be too easy, the precursor alone first goes on depositing at 250 °C in rev-vdW-DF2. Only bare C atoms and chains become graphite, so any other fragments can jam the face, and delay that by over 100 K.", "rev-vdW-DF2": 648.0, "r²SCAN+rVV10": 673.0, "optB88-vdW": 648.0, "RPBE": 748.0}, {"member": "IrF6", "note": "None up to 923 K in rev-vdW-DF2, r²SCAN+rVV10, optB88-vdW and RPBE. IrF4 leaves as fast as its vapour pressure in the model allows at 50 °C in r²SCAN+rVV10; 50 °C in optB88-vdW. That rate is an upper bound, and the pressure can be several powers of ten off, so any etching, onset or end of growth there is unsure. Whether the film grows up to 400 °C in rev-vdW-DF2 is reversed if a metal atom can join or leave the film with one halogen, as at a kink."}]}, {"quantity": "the lowest temperature at which the precursor by itself goes on depositing its metal, or a carbide, nitride, oxide or phosphide of it, in K", "methods_and_checks": ["Our own mean-field simulations of thermal ALD on one face of the film, every 25 °C from 50 to 650 °C, with rate constants from plane-wave DFT: rev-vdW-DF2's structures and vibrations, and each functional's single points. Doses are 10 Pa of the precursor for 2 s and 100 Pa of each co-reactant for 10 s. optB88-vdW is close kin to rev-vdW-DF2, and RPBE has no dispersion, which can give a molecule a false barrier to landing. The model has only the film's own surface and buries free carbon only where a quantity says so, so it can miss the decomposition that ends a real window. It assumes that by-products never return, so that an uphill cycle can run, that a dose of Si or B limits itself, and that just one layer of a compound film can react in a cycle, and mixes freely. It also assumes that H and a co-reactant's own species don't crowd the precursor's, though in DFT's layers they do. Many windows rest on that, so a note gives rev-vdW-DF2's value with shared crowding where it differs. Each cycle has its own list of steps, whose choice can change a carbon-bearing precursor's growth hundreds of times, and decide whether there is any. A full layer can jam, since a step's products need their whole size in it, which can give a false lack of growth. Growth can be very sensitive to those sizes: making one residue 7% smaller cut one cycle's a hundredfold, and giving fragments that differ only in H their own sizes, in place of one, moved some onsets by over 200 K, in several functionals alike. Growth counts as the film's where it's near its composition, the precursor doesn't go on depositing with its residues, and no one foreign solid stays favoured, with over one atom a nm² of its foreign elements on the face, through all the doses (in unlimited growth, the precursor's) of the last cycle, or of most of the last ones where they swing. One usually is after some dose, so a real film may be impure. Growth doesn't count as self-limited where a longer dose of the precursor, or of a co-reactant with Al or Zn, was found to raise the deposit steeply, to several layers. All four functionals put every checked deposition from a halide, a carbonyl or RuO4 too far uphill, by about half of its enthalpy's mean size, so a lack of growth, or etching, may be false even where they agree. This model missed our pass mark against published processes (70% of each outcome right, and temperatures within 50 K, better than guessing their median and 75% in order). So did an earlier version, whose cases guided its changes. It ran at its own doses, on flat faces, and is fitted to no case, but wasn't built blind to any. Growth counted, self-limited or not, at any temperature that the paper tried, unless one foreign solid stayed favoured. The figures are rev-vdW-DF2's. Its new cases are too few for a pass. Of 6 processes that grew the metal, it grew it in 3, but all of those are just old cases with one more dose. In 6 that grew an oxide or a nitride, it grew no metal, but nothing else either. For 7 precursors, its temperatures of decomposition were a mean 219 K from the published ones (42% of the absolute temperature; +162 K with its sign), or 120 K (23%; +40 K) if their carbon can become graphite, against 85 K for guessing their median. Many of the published ones are only upper bounds, and one is disputed. On the old cases, which are no test of the changes, it grew the metal in 19 of the 24 that did (RPBE in 4, and rev-vdW-DF2 in 2 if every adsorbate crowds every other), and wrongly in 3 of the 11 that didn't. It was off by 78 K (16%; +58 K) in 18 lowest reported temperatures of growth, against 47 K for guessing, and by 267 K (50%; +255 K) in 8 of decomposition, or 126 K (24%; +37 K) with graphite, against 86 K. Temperatures outside 50 to 650 °C count as those ends, and without graphite 9 of the 15 precursors didn't decompose below 650 °C. Most of the processes that grew the metal burn the ligands of Ru, Rh or Ir, and none confirms the model's growth from a chloride, or of a silicide or an aluminide. The model also missed our pass mark on published processes for Co, Cu, Ni, Pt, W and four nitrides, with no silicide or aluminide among them. They were listed beforehand, but the model was then changed after runs on closely related cycles, and a few weren't calculated. In rev-vdW-DF2 it grew the metal in 13 of 15 that did (7 if every adsorbate crowds every other, and 4 in RPBE), though two of those were only a Cu precursor's own decomposition. The count stayed at 13 until more of nitrogen's steps were added, which made it 14, but that came after these results had been seen, so the gain is no test. It grew the metal in just 2 of 12 more that had been set aside as poorer tests. It grew a conducting nitride in 2 of 10 that did, and only from 450 °C. Of 28 that gave an oxide, another nitride or nothing, it wrongly grew the conductor in 11 (4 with that crowding), and nothing in 14. With O₂ or O₃ as the only co-reactant, all 12 processes of Co, Cu, Ni and W really gave oxides, but it gave the metal in 7. It was off by a mean 122 K (23% of the absolute temperature; +89 K with its sign) in 11 lowest reported temperatures of growth, most of all on the nitrides, against 79 K for guessing their median. In 11 temperatures of decomposition, many only bounds and none on Cu or Ni, it was off by 264 K (51%; +264 K), or 135 K (26%; +84 K) with graphite, against 66 K. Those figures count as 650 °C the 2 that didn't grow below that, and the 7 that didn't decompose (1 with graphite)."], "members": [{"member": "Ir(C2H4)2(acac)", "note": "No temperature can be given in rev-vdW-DF2, r²SCAN+rVV10, optB88-vdW and RPBE. As the precursor lands, a ligand already lets go of much of its hold on the metal, so its binding includes that, and its first barriers aren't those of the whole molecule. Whether a search finds such a form is partly chance, and can make similar precursors' binding differ by over 2 eV. The precursor's carbon has no sink in the model's main runs, so any that stays shuts the face, and limits the growth by assumption. A lack of deposition by the precursor alone, or a window's upper end, is therefore no sign that it's stable. In the other limit, if its carbon can also become graphite with no barrier, which may be too easy, the precursor alone first goes on depositing at 175 °C in rev-vdW-DF2. Only bare C atoms and chains become graphite, so any other fragments can jam the face, and delay that by over 100 K."}, {"member": "Ir(C2H4)2Cp", "note": "No temperature can be given in rev-vdW-DF2, r²SCAN+rVV10, optB88-vdW and RPBE. The precursor's carbon has no sink in the model's main runs, so any that stays shuts the face, and limits the growth by assumption. A lack of deposition by the precursor alone, or a window's upper end, is therefore no sign that it's stable. In the other limit, if its carbon can also become graphite with no barrier, which may be too easy, the precursor alone first goes on depositing at 250 °C in rev-vdW-DF2. Only bare C atoms and chains become graphite, so any other fragments can jam the face, and delay that by over 100 K."}, {"member": "Ir(CH2CHCH2)(CO)3", "note": "No temperature can be given in RPBE. As the precursor lands, a ligand already lets go of much of its hold on the metal, so its binding includes that, and its first barriers aren't those of the whole molecule. Whether a search finds such a form is partly chance, and can make similar precursors' binding differ by over 2 eV. The precursor's carbon has no sink in the model's main runs, so any that stays shuts the face, and limits the growth by assumption. A lack of deposition by the precursor alone, or a window's upper end, is therefore no sign that it's stable. In the other limit, if its carbon can also become graphite with no barrier, which may be too easy, the precursor alone first goes on depositing at 175 °C in rev-vdW-DF2. Only bare C atoms and chains become graphite, so any other fragments can jam the face, and delay that by over 100 K.", "rev-vdW-DF2": 523.0, "r²SCAN+rVV10": 548.0, "optB88-vdW": 473.0}, {"member": "Ir(CH2CHCH2)3", "note": "No temperature can be given in rev-vdW-DF2, r²SCAN+rVV10, optB88-vdW and RPBE. The precursor's carbon has no sink in the model's main runs, so any that stays shuts the face, and limits the growth by assumption. A lack of deposition by the precursor alone, or a window's upper end, is therefore no sign that it's stable. In the other limit, if its carbon can also become graphite with no barrier, which may be too easy, the precursor alone first goes on depositing at 150 °C in rev-vdW-DF2. Only bare C atoms and chains become graphite, so any other fragments can jam the face, and delay that by over 100 K."}, {"member": "Ir(CH2CHCHCH2)Cp", "note": "No temperature can be given in rev-vdW-DF2, r²SCAN+rVV10 and RPBE. With shared crowding, 798 K. The precursor's carbon has no sink in the model's main runs, so any that stays shuts the face, and limits the growth by assumption. A lack of deposition by the precursor alone, or a window's upper end, is therefore no sign that it's stable. In the other limit, if its carbon can also become graphite with no barrier, which may be too easy, the precursor alone first goes on depositing at 225 °C in rev-vdW-DF2. Only bare C atoms and chains become graphite, so any other fragments can jam the face, and delay that by over 100 K.", "optB88-vdW": 698.0}, {"member": "Ir(EtCp)(chd)", "note": "No temperature can be given in rev-vdW-DF2, r²SCAN+rVV10, optB88-vdW and RPBE. The precursor's carbon has no sink in the model's main runs, so any that stays shuts the face, and limits the growth by assumption. A lack of deposition by the precursor alone, or a window's upper end, is therefore no sign that it's stable. In the other limit, if its carbon can also become graphite with no barrier, which may be too easy, the precursor alone first goes on depositing at 300 °C in rev-vdW-DF2. Only bare C atoms and chains become graphite, so any other fragments can jam the face, and delay that by over 100 K."}, {"member": "Ir(EtCp)(cod)", "note": "No temperature can be given in rev-vdW-DF2, r²SCAN+rVV10, optB88-vdW and RPBE. The precursor's carbon has no sink in the model's main runs, so any that stays shuts the face, and limits the growth by assumption. A lack of deposition by the precursor alone, or a window's upper end, is therefore no sign that it's stable. In the other limit, if its carbon can also become graphite with no barrier, which may be too easy, the precursor alone first goes on depositing at 325 °C in rev-vdW-DF2. Only bare C atoms and chains become graphite, so any other fragments can jam the face, and delay that by over 100 K."}, {"member": "Ir(MeCp)(chd)", "note": "No temperature can be given in rev-vdW-DF2, r²SCAN+rVV10 and RPBE. With shared crowding, 898 K. As the precursor lands, a ligand already lets go of much of its hold on the metal, so its binding includes that, and its first barriers aren't those of the whole molecule. Whether a search finds such a form is partly chance, and can make similar precursors' binding differ by over 2 eV. The precursor's carbon has no sink in the model's main runs, so any that stays shuts the face, and limits the growth by assumption. A lack of deposition by the precursor alone, or a window's upper end, is therefore no sign that it's stable. In the other limit, if its carbon can also become graphite with no barrier, which may be too easy, the precursor alone first goes on depositing at 325 °C in rev-vdW-DF2. Only bare C atoms and chains become graphite, so any other fragments can jam the face, and delay that by over 100 K.", "optB88-vdW": 798.0}, {"member": "Ir(MeCp)(cod)", "note": "No temperature can be given in rev-vdW-DF2, r²SCAN+rVV10, optB88-vdW and RPBE. The precursor's carbon has no sink in the model's main runs, so any that stays shuts the face, and limits the growth by assumption. A lack of deposition by the precursor alone, or a window's upper end, is therefore no sign that it's stable. In the other limit, if its carbon can also become graphite with no barrier, which may be too easy, the precursor alone first goes on depositing at 325 °C in rev-vdW-DF2. Only bare C atoms and chains become graphite, so any other fragments can jam the face, and delay that by over 100 K."}, {"member": "Ir(acac)(CO)2", "note": "No temperature can be given in rev-vdW-DF2, r²SCAN+rVV10, optB88-vdW and RPBE. The precursor's carbon has no sink in the model's main runs, so any that stays shuts the face, and limits the growth by assumption. A lack of deposition by the precursor alone, or a window's upper end, is therefore no sign that it's stable. In the other limit, if its carbon can also become graphite with no barrier, which may be too easy, the precursor alone first goes on depositing at 175 °C in rev-vdW-DF2. Only bare C atoms and chains become graphite, so any other fragments can jam the face, and delay that by over 100 K."}, {"member": "Ir(acac)3", "note": "No temperature can be given in rev-vdW-DF2, r²SCAN+rVV10, optB88-vdW and RPBE. The precursor's carbon has no sink in the model's main runs, so any that stays shuts the face, and limits the growth by assumption. A lack of deposition by the precursor alone, or a window's upper end, is therefore no sign that it's stable. In the other limit, if its carbon can also become graphite with no barrier, which may be too easy, the precursor alone first goes on depositing at 250 °C in rev-vdW-DF2. Only bare C atoms and chains become graphite, so any other fragments can jam the face, and delay that by over 100 K. Near or below the simulated amounts of C*, DFT's layers rebuild the face or react, so their saturation is unsure, and a real face may go on reacting."}, {"member": "Ir(cod)Cp", "note": "No temperature can be given in rev-vdW-DF2, r²SCAN+rVV10, optB88-vdW and RPBE. The precursor's carbon has no sink in the model's main runs, so any that stays shuts the face, and limits the growth by assumption. A lack of deposition by the precursor alone, or a window's upper end, is therefore no sign that it's stable. In the other limit, if its carbon can also become graphite with no barrier, which may be too easy, the precursor alone first goes on depositing at 300 °C in rev-vdW-DF2. Only bare C atoms and chains become graphite, so any other fragments can jam the face, and delay that by over 100 K."}, {"member": "Ir(hfac)(CO)2", "note": "No temperature can be given in rev-vdW-DF2, r²SCAN+rVV10, optB88-vdW and RPBE. The precursor's carbon has no sink in the model's main runs, so any that stays shuts the face, and limits the growth by assumption. A lack of deposition by the precursor alone, or a window's upper end, is therefore no sign that it's stable. In the other limit, if its carbon can also become graphite with no barrier, which may be too easy, the precursor alone still stops up to 650 °C in rev-vdW-DF2. Other residues, or fragments that don't reach bare C, can still shut the face, so that is no sign of stability either."}, {"member": "IrCp(CO)2", "note": "No temperature can be given in rev-vdW-DF2 and RPBE. With shared crowding, 798 K. As the precursor lands, a ligand already lets go of much of its hold on the metal, so its binding includes that, and its first barriers aren't those of the whole molecule. Whether a search finds such a form is partly chance, and can make similar precursors' binding differ by over 2 eV. The precursor's carbon has no sink in the model's main runs, so any that stays shuts the face, and limits the growth by assumption. A lack of deposition by the precursor alone, or a window's upper end, is therefore no sign that it's stable. In the other limit, if its carbon can also become graphite with no barrier, which may be too easy, the precursor alone first goes on depositing at 250 °C in rev-vdW-DF2. Only bare C atoms and chains become graphite, so any other fragments can jam the face, and delay that by over 100 K.", "r²SCAN+rVV10": 848.0, "optB88-vdW": 773.0}, {"member": "IrF6", "note": "None up to 923 K in rev-vdW-DF2, r²SCAN+rVV10, optB88-vdW and RPBE."}], "agreement": {"margin": 25.0, "all methods": {"on_each_member's_sign": {"agree": 2, "disagree": 0}, "on_each_pair's_order": {"agree": 1, "disagree": 0}}, "r²SCAN+rVV10 against optB88-vdW": {"on_each_member's_sign": {"agree": 2, "disagree": 0}, "on_each_pair's_order": {"agree": 1, "disagree": 0}, "mean_difference": 75.0, "mean_absolute_difference_as_percent_of_the_mean_size": 12.0, "mean_absolute_difference_in_changes_between_members_as_percent_of_their_mean_size": 0.0}}}, {"quantity": "the lowest temperature at which one dose of the precursor by itself leaves a C atom a nm² in broken ligands, in K", "methods_and_checks": ["Our own mean-field simulations of thermal ALD on one face of the film, every 25 °C from 50 to 650 °C, with rate constants from plane-wave DFT: rev-vdW-DF2's structures and vibrations, and each functional's single points. Doses are 10 Pa of the precursor for 2 s and 100 Pa of each co-reactant for 10 s. optB88-vdW is close kin to rev-vdW-DF2, and RPBE has no dispersion, which can give a molecule a false barrier to landing. The model has only the film's own surface and buries free carbon only where a quantity says so, so it can miss the decomposition that ends a real window. It assumes that by-products never return, so that an uphill cycle can run, that a dose of Si or B limits itself, and that just one layer of a compound film can react in a cycle, and mixes freely. It also assumes that H and a co-reactant's own species don't crowd the precursor's, though in DFT's layers they do. Many windows rest on that, so a note gives rev-vdW-DF2's value with shared crowding where it differs. Each cycle has its own list of steps, whose choice can change a carbon-bearing precursor's growth hundreds of times, and decide whether there is any. A full layer can jam, since a step's products need their whole size in it, which can give a false lack of growth. Growth can be very sensitive to those sizes: making one residue 7% smaller cut one cycle's a hundredfold, and giving fragments that differ only in H their own sizes, in place of one, moved some onsets by over 200 K, in several functionals alike. Growth counts as the film's where it's near its composition, the precursor doesn't go on depositing with its residues, and no one foreign solid stays favoured, with over one atom a nm² of its foreign elements on the face, through all the doses (in unlimited growth, the precursor's) of the last cycle, or of most of the last ones where they swing. One usually is after some dose, so a real film may be impure. Growth doesn't count as self-limited where a longer dose of the precursor, or of a co-reactant with Al or Zn, was found to raise the deposit steeply, to several layers. All four functionals put every checked deposition from a halide, a carbonyl or RuO4 too far uphill, by about half of its enthalpy's mean size, so a lack of growth, or etching, may be false even where they agree. This model missed our pass mark against published processes (70% of each outcome right, and temperatures within 50 K, better than guessing their median and 75% in order). So did an earlier version, whose cases guided its changes. It ran at its own doses, on flat faces, and is fitted to no case, but wasn't built blind to any. Growth counted, self-limited or not, at any temperature that the paper tried, unless one foreign solid stayed favoured. The figures are rev-vdW-DF2's. Its new cases are too few for a pass. Of 6 processes that grew the metal, it grew it in 3, but all of those are just old cases with one more dose. In 6 that grew an oxide or a nitride, it grew no metal, but nothing else either. For 7 precursors, its temperatures of decomposition were a mean 219 K from the published ones (42% of the absolute temperature; +162 K with its sign), or 120 K (23%; +40 K) if their carbon can become graphite, against 85 K for guessing their median. Many of the published ones are only upper bounds, and one is disputed. On the old cases, which are no test of the changes, it grew the metal in 19 of the 24 that did (RPBE in 4, and rev-vdW-DF2 in 2 if every adsorbate crowds every other), and wrongly in 3 of the 11 that didn't. It was off by 78 K (16%; +58 K) in 18 lowest reported temperatures of growth, against 47 K for guessing, and by 267 K (50%; +255 K) in 8 of decomposition, or 126 K (24%; +37 K) with graphite, against 86 K. Temperatures outside 50 to 650 °C count as those ends, and without graphite 9 of the 15 precursors didn't decompose below 650 °C. Most of the processes that grew the metal burn the ligands of Ru, Rh or Ir, and none confirms the model's growth from a chloride, or of a silicide or an aluminide. The model also missed our pass mark on published processes for Co, Cu, Ni, Pt, W and four nitrides, with no silicide or aluminide among them. They were listed beforehand, but the model was then changed after runs on closely related cycles, and a few weren't calculated. In rev-vdW-DF2 it grew the metal in 13 of 15 that did (7 if every adsorbate crowds every other, and 4 in RPBE), though two of those were only a Cu precursor's own decomposition. The count stayed at 13 until more of nitrogen's steps were added, which made it 14, but that came after these results had been seen, so the gain is no test. It grew the metal in just 2 of 12 more that had been set aside as poorer tests. It grew a conducting nitride in 2 of 10 that did, and only from 450 °C. Of 28 that gave an oxide, another nitride or nothing, it wrongly grew the conductor in 11 (4 with that crowding), and nothing in 14. With O₂ or O₃ as the only co-reactant, all 12 processes of Co, Cu, Ni and W really gave oxides, but it gave the metal in 7. It was off by a mean 122 K (23% of the absolute temperature; +89 K with its sign) in 11 lowest reported temperatures of growth, most of all on the nitrides, against 79 K for guessing their median. In 11 temperatures of decomposition, many only bounds and none on Cu or Ni, it was off by 264 K (51%; +264 K), or 135 K (26%; +84 K) with graphite, against 66 K. Those figures count as 650 °C the 2 that didn't grow below that, and the 7 that didn't decompose (1 with graphite)."], "members": [{"member": "Ir(C2H4)2(acac)", "note": "Perhaps lower in rev-vdW-DF2, r²SCAN+rVV10, optB88-vdW and RPBE. As the precursor lands, a ligand already lets go of much of its hold on the metal, so its binding includes that, and its first barriers aren't those of the whole molecule. Whether a search finds such a form is partly chance, and can make similar precursors' binding differ by over 2 eV. The precursor's carbon has no sink in the model's main runs, so any that stays shuts the face, and limits the growth by assumption. A lack of deposition by the precursor alone, or a window's upper end, is therefore no sign that it's stable. In the other limit, if its carbon can also become graphite with no barrier, which may be too easy, the precursor alone first goes on depositing at 175 °C in rev-vdW-DF2. Only bare C atoms and chains become graphite, so any other fragments can jam the face, and delay that by over 100 K.", "rev-vdW-DF2": 323.0, "r²SCAN+rVV10": 323.0, "optB88-vdW": 323.0, "RPBE": 323.0}, {"member": "Ir(C2H4)2Cp", "note": "None up to 923 K in RPBE. Perhaps lower in rev-vdW-DF2, r²SCAN+rVV10 and optB88-vdW. The precursor's carbon has no sink in the model's main runs, so any that stays shuts the face, and limits the growth by assumption. A lack of deposition by the precursor alone, or a window's upper end, is therefore no sign that it's stable. In the other limit, if its carbon can also become graphite with no barrier, which may be too easy, the precursor alone first goes on depositing at 250 °C in rev-vdW-DF2. Only bare C atoms and chains become graphite, so any other fragments can jam the face, and delay that by over 100 K.", "rev-vdW-DF2": 323.0, "r²SCAN+rVV10": 323.0, "optB88-vdW": 323.0}, {"member": "Ir(CH2CHCH2)(CO)3", "note": "Perhaps lower in rev-vdW-DF2, r²SCAN+rVV10, optB88-vdW and RPBE. As the precursor lands, a ligand already lets go of much of its hold on the metal, so its binding includes that, and its first barriers aren't those of the whole molecule. Whether a search finds such a form is partly chance, and can make similar precursors' binding differ by over 2 eV. The precursor's carbon has no sink in the model's main runs, so any that stays shuts the face, and limits the growth by assumption. A lack of deposition by the precursor alone, or a window's upper end, is therefore no sign that it's stable. In the other limit, if its carbon can also become graphite with no barrier, which may be too easy, the precursor alone first goes on depositing at 175 °C in rev-vdW-DF2. Only bare C atoms and chains become graphite, so any other fragments can jam the face, and delay that by over 100 K.", "rev-vdW-DF2": 323.0, "r²SCAN+rVV10": 323.0, "optB88-vdW": 323.0, "RPBE": 323.0}, {"member": "Ir(CH2CHCH2)3", "note": "Perhaps lower in rev-vdW-DF2, r²SCAN+rVV10 and optB88-vdW. The precursor's carbon has no sink in the model's main runs, so any that stays shuts the face, and limits the growth by assumption. A lack of deposition by the precursor alone, or a window's upper end, is therefore no sign that it's stable. In the other limit, if its carbon can also become graphite with no barrier, which may be too easy, the precursor alone first goes on depositing at 150 °C in rev-vdW-DF2. Only bare C atoms and chains become graphite, so any other fragments can jam the face, and delay that by over 100 K.", "rev-vdW-DF2": 323.0, "r²SCAN+rVV10": 323.0, "optB88-vdW": 323.0, "RPBE": 698.0}, {"member": "Ir(CH2CHCHCH2)Cp", "note": "None up to 923 K in RPBE. Perhaps lower in rev-vdW-DF2, r²SCAN+rVV10 and optB88-vdW. The precursor's carbon has no sink in the model's main runs, so any that stays shuts the face, and limits the growth by assumption. A lack of deposition by the precursor alone, or a window's upper end, is therefore no sign that it's stable. In the other limit, if its carbon can also become graphite with no barrier, which may be too easy, the precursor alone first goes on depositing at 225 °C in rev-vdW-DF2. Only bare C atoms and chains become graphite, so any other fragments can jam the face, and delay that by over 100 K.", "rev-vdW-DF2": 323.0, "r²SCAN+rVV10": 323.0, "optB88-vdW": 323.0}, {"member": "Ir(EtCp)(chd)", "note": "None up to 923 K in RPBE. Perhaps lower in rev-vdW-DF2, r²SCAN+rVV10 and optB88-vdW. The precursor's carbon has no sink in the model's main runs, so any that stays shuts the face, and limits the growth by assumption. A lack of deposition by the precursor alone, or a window's upper end, is therefore no sign that it's stable. In the other limit, if its carbon can also become graphite with no barrier, which may be too easy, the precursor alone first goes on depositing at 300 °C in rev-vdW-DF2. Only bare C atoms and chains become graphite, so any other fragments can jam the face, and delay that by over 100 K.", "rev-vdW-DF2": 323.0, "r²SCAN+rVV10": 323.0, "optB88-vdW": 323.0}, {"member": "Ir(EtCp)(cod)", "note": "None up to 923 K in RPBE. Perhaps lower in rev-vdW-DF2, r²SCAN+rVV10 and optB88-vdW. The precursor's carbon has no sink in the model's main runs, so any that stays shuts the face, and limits the growth by assumption. A lack of deposition by the precursor alone, or a window's upper end, is therefore no sign that it's stable. In the other limit, if its carbon can also become graphite with no barrier, which may be too easy, the precursor alone first goes on depositing at 325 °C in rev-vdW-DF2. Only bare C atoms and chains become graphite, so any other fragments can jam the face, and delay that by over 100 K.", "rev-vdW-DF2": 323.0, "r²SCAN+rVV10": 323.0, "optB88-vdW": 323.0}, {"member": "Ir(MeCp)(chd)", "note": "Perhaps lower in rev-vdW-DF2, r²SCAN+rVV10, optB88-vdW and RPBE. As the precursor lands, a ligand already lets go of much of its hold on the metal, so its binding includes that, and its first barriers aren't those of the whole molecule. Whether a search finds such a form is partly chance, and can make similar precursors' binding differ by over 2 eV. The precursor's carbon has no sink in the model's main runs, so any that stays shuts the face, and limits the growth by assumption. A lack of deposition by the precursor alone, or a window's upper end, is therefore no sign that it's stable. In the other limit, if its carbon can also become graphite with no barrier, which may be too easy, the precursor alone first goes on depositing at 325 °C in rev-vdW-DF2. Only bare C atoms and chains become graphite, so any other fragments can jam the face, and delay that by over 100 K.", "rev-vdW-DF2": 323.0, "r²SCAN+rVV10": 323.0, "optB88-vdW": 323.0, "RPBE": 323.0}, {"member": "Ir(MeCp)(cod)", "note": "None up to 923 K in RPBE. Perhaps lower in rev-vdW-DF2, r²SCAN+rVV10 and optB88-vdW. The precursor's carbon has no sink in the model's main runs, so any that stays shuts the face, and limits the growth by assumption. A lack of deposition by the precursor alone, or a window's upper end, is therefore no sign that it's stable. In the other limit, if its carbon can also become graphite with no barrier, which may be too easy, the precursor alone first goes on depositing at 325 °C in rev-vdW-DF2. Only bare C atoms and chains become graphite, so any other fragments can jam the face, and delay that by over 100 K.", "rev-vdW-DF2": 323.0, "r²SCAN+rVV10": 323.0, "optB88-vdW": 323.0}, {"member": "Ir(acac)(CO)2", "note": "Perhaps lower in rev-vdW-DF2, r²SCAN+rVV10, optB88-vdW and RPBE. The precursor's carbon has no sink in the model's main runs, so any that stays shuts the face, and limits the growth by assumption. A lack of deposition by the precursor alone, or a window's upper end, is therefore no sign that it's stable. In the other limit, if its carbon can also become graphite with no barrier, which may be too easy, the precursor alone first goes on depositing at 175 °C in rev-vdW-DF2. Only bare C atoms and chains become graphite, so any other fragments can jam the face, and delay that by over 100 K.", "rev-vdW-DF2": 323.0, "r²SCAN+rVV10": 323.0, "optB88-vdW": 323.0, "RPBE": 323.0}, {"member": "Ir(acac)3", "note": "None up to 923 K in RPBE. Perhaps lower in rev-vdW-DF2, r²SCAN+rVV10 and optB88-vdW. The precursor's carbon has no sink in the model's main runs, so any that stays shuts the face, and limits the growth by assumption. A lack of deposition by the precursor alone, or a window's upper end, is therefore no sign that it's stable. In the other limit, if its carbon can also become graphite with no barrier, which may be too easy, the precursor alone first goes on depositing at 250 °C in rev-vdW-DF2. Only bare C atoms and chains become graphite, so any other fragments can jam the face, and delay that by over 100 K. Near or below the simulated amounts of C*, DFT's layers rebuild the face or react, so their saturation is unsure, and a real face may go on reacting.", "rev-vdW-DF2": 323.0, "r²SCAN+rVV10": 323.0, "optB88-vdW": 323.0}, {"member": "Ir(cod)Cp", "note": "Perhaps lower in rev-vdW-DF2, r²SCAN+rVV10 and optB88-vdW. The precursor's carbon has no sink in the model's main runs, so any that stays shuts the face, and limits the growth by assumption. A lack of deposition by the precursor alone, or a window's upper end, is therefore no sign that it's stable. In the other limit, if its carbon can also become graphite with no barrier, which may be too easy, the precursor alone first goes on depositing at 300 °C in rev-vdW-DF2. Only bare C atoms and chains become graphite, so any other fragments can jam the face, and delay that by over 100 K.", "rev-vdW-DF2": 323.0, "r²SCAN+rVV10": 323.0, "optB88-vdW": 323.0, "RPBE": 773.0}, {"member": "Ir(hfac)(CO)2", "note": "Perhaps lower in rev-vdW-DF2, r²SCAN+rVV10, optB88-vdW and RPBE. The precursor's carbon has no sink in the model's main runs, so any that stays shuts the face, and limits the growth by assumption. A lack of deposition by the precursor alone, or a window's upper end, is therefore no sign that it's stable. In the other limit, if its carbon can also become graphite with no barrier, which may be too easy, the precursor alone still stops up to 650 °C in rev-vdW-DF2. Other residues, or fragments that don't reach bare C, can still shut the face, so that is no sign of stability either.", "rev-vdW-DF2": 323.0, "r²SCAN+rVV10": 323.0, "optB88-vdW": 323.0, "RPBE": 323.0}, {"member": "IrCp(CO)2", "note": "Perhaps lower in rev-vdW-DF2, r²SCAN+rVV10 and optB88-vdW. As the precursor lands, a ligand already lets go of much of its hold on the metal, so its binding includes that, and its first barriers aren't those of the whole molecule. Whether a search finds such a form is partly chance, and can make similar precursors' binding differ by over 2 eV. The precursor's carbon has no sink in the model's main runs, so any that stays shuts the face, and limits the growth by assumption. A lack of deposition by the precursor alone, or a window's upper end, is therefore no sign that it's stable. In the other limit, if its carbon can also become graphite with no barrier, which may be too easy, the precursor alone first goes on depositing at 250 °C in rev-vdW-DF2. Only bare C atoms and chains become graphite, so any other fragments can jam the face, and delay that by over 100 K.", "rev-vdW-DF2": 323.0, "r²SCAN+rVV10": 323.0, "optB88-vdW": 323.0, "RPBE": 623.0}], "agreement": {"margin": 25.0, "all methods but RPBE": {"on_each_member's_sign": {"agree": 14, "disagree": 0}, "on_each_pair's_order": {"agree": 0, "disagree": 0, "too_close_to_tell": 91}}, "all methods": {"on_each_member's_sign": {"agree": 14, "disagree": 0}, "on_each_pair's_order": {"agree": 0, "disagree": 0, "too_close_to_tell": 91}}, "r²SCAN+rVV10 against rev-vdW-DF2": {"on_each_member's_sign": {"agree": 14, "disagree": 0}, "on_each_pair's_order": {"agree": 0, "disagree": 0, "too_close_to_tell": 91}, "mean_difference": 0.0, "mean_absolute_difference_as_percent_of_the_mean_size": 0.0, "mean_absolute_difference_in_changes_between_members_as_percent_of_their_mean_size": null}, "optB88-vdW against rev-vdW-DF2": {"on_each_member's_sign": {"agree": 14, "disagree": 0}, "on_each_pair's_order": {"agree": 0, "disagree": 0, "too_close_to_tell": 91}, "mean_difference": 0.0, "mean_absolute_difference_as_percent_of_the_mean_size": 0.0, "mean_absolute_difference_in_changes_between_members_as_percent_of_their_mean_size": null}, "RPBE against rev-vdW-DF2": {"on_each_member's_sign": {"agree": 8, "disagree": 0}, "on_each_pair's_order": {"agree": 0, "disagree": 0, "too_close_to_tell": 28}, "mean_difference": 141.0, "mean_absolute_difference_as_percent_of_the_mean_size": 43.5, "mean_absolute_difference_in_changes_between_members_as_percent_of_their_mean_size": null}}}, {"quantity": "the lowest temperature at which the precursor by itself goes on depositing if its carbon can also become graphite with no barrier, in K", "methods_and_checks": ["Our own mean-field simulations of thermal ALD on one face of the film, every 25 °C from 50 to 650 °C, with rate constants from plane-wave DFT: rev-vdW-DF2's structures and vibrations, and each functional's single points. Doses are 10 Pa of the precursor for 2 s and 100 Pa of each co-reactant for 10 s. optB88-vdW is close kin to rev-vdW-DF2, and RPBE has no dispersion, which can give a molecule a false barrier to landing. The model has only the film's own surface and buries free carbon only where a quantity says so, so it can miss the decomposition that ends a real window. It assumes that by-products never return, so that an uphill cycle can run, that a dose of Si or B limits itself, and that just one layer of a compound film can react in a cycle, and mixes freely. It also assumes that H and a co-reactant's own species don't crowd the precursor's, though in DFT's layers they do. Many windows rest on that, so a note gives rev-vdW-DF2's value with shared crowding where it differs. Each cycle has its own list of steps, whose choice can change a carbon-bearing precursor's growth hundreds of times, and decide whether there is any. A full layer can jam, since a step's products need their whole size in it, which can give a false lack of growth. Growth can be very sensitive to those sizes: making one residue 7% smaller cut one cycle's a hundredfold, and giving fragments that differ only in H their own sizes, in place of one, moved some onsets by over 200 K, in several functionals alike. Growth counts as the film's where it's near its composition, the precursor doesn't go on depositing with its residues, and no one foreign solid stays favoured, with over one atom a nm² of its foreign elements on the face, through all the doses (in unlimited growth, the precursor's) of the last cycle, or of most of the last ones where they swing. One usually is after some dose, so a real film may be impure. Growth doesn't count as self-limited where a longer dose of the precursor, or of a co-reactant with Al or Zn, was found to raise the deposit steeply, to several layers. All four functionals put every checked deposition from a halide, a carbonyl or RuO4 too far uphill, by about half of its enthalpy's mean size, so a lack of growth, or etching, may be false even where they agree. This model missed our pass mark against published processes (70% of each outcome right, and temperatures within 50 K, better than guessing their median and 75% in order). So did an earlier version, whose cases guided its changes. It ran at its own doses, on flat faces, and is fitted to no case, but wasn't built blind to any. Growth counted, self-limited or not, at any temperature that the paper tried, unless one foreign solid stayed favoured. The figures are rev-vdW-DF2's. Its new cases are too few for a pass. Of 6 processes that grew the metal, it grew it in 3, but all of those are just old cases with one more dose. In 6 that grew an oxide or a nitride, it grew no metal, but nothing else either. For 7 precursors, its temperatures of decomposition were a mean 219 K from the published ones (42% of the absolute temperature; +162 K with its sign), or 120 K (23%; +40 K) if their carbon can become graphite, against 85 K for guessing their median. Many of the published ones are only upper bounds, and one is disputed. On the old cases, which are no test of the changes, it grew the metal in 19 of the 24 that did (RPBE in 4, and rev-vdW-DF2 in 2 if every adsorbate crowds every other), and wrongly in 3 of the 11 that didn't. It was off by 78 K (16%; +58 K) in 18 lowest reported temperatures of growth, against 47 K for guessing, and by 267 K (50%; +255 K) in 8 of decomposition, or 126 K (24%; +37 K) with graphite, against 86 K. Temperatures outside 50 to 650 °C count as those ends, and without graphite 9 of the 15 precursors didn't decompose below 650 °C. Most of the processes that grew the metal burn the ligands of Ru, Rh or Ir, and none confirms the model's growth from a chloride, or of a silicide or an aluminide. The model also missed our pass mark on published processes for Co, Cu, Ni, Pt, W and four nitrides, with no silicide or aluminide among them. They were listed beforehand, but the model was then changed after runs on closely related cycles, and a few weren't calculated. In rev-vdW-DF2 it grew the metal in 13 of 15 that did (7 if every adsorbate crowds every other, and 4 in RPBE), though two of those were only a Cu precursor's own decomposition. The count stayed at 13 until more of nitrogen's steps were added, which made it 14, but that came after these results had been seen, so the gain is no test. It grew the metal in just 2 of 12 more that had been set aside as poorer tests. It grew a conducting nitride in 2 of 10 that did, and only from 450 °C. Of 28 that gave an oxide, another nitride or nothing, it wrongly grew the conductor in 11 (4 with that crowding), and nothing in 14. With O₂ or O₃ as the only co-reactant, all 12 processes of Co, Cu, Ni and W really gave oxides, but it gave the metal in 7. It was off by a mean 122 K (23% of the absolute temperature; +89 K with its sign) in 11 lowest reported temperatures of growth, most of all on the nitrides, against 79 K for guessing their median. In 11 temperatures of decomposition, many only bounds and none on Cu or Ni, it was off by 264 K (51%; +264 K), or 135 K (26%; +84 K) with graphite, against 66 K. Those figures count as 650 °C the 2 that didn't grow below that, and the 7 that didn't decompose (1 with graphite)."], "members": [{"member": "Ir(C2H4)2(acac)", "note": "No temperature can be given in RPBE. With shared crowding, 473 K. As the precursor lands, a ligand already lets go of much of its hold on the metal, so its binding includes that, and its first barriers aren't those of the whole molecule. Whether a search finds such a form is partly chance, and can make similar precursors' binding differ by over 2 eV. The precursor's carbon has no sink in the model's main runs, so any that stays shuts the face, and limits the growth by assumption. A lack of deposition by the precursor alone, or a window's upper end, is therefore no sign that it's stable. In the other limit, if its carbon can also become graphite with no barrier, which may be too easy, the precursor alone first goes on depositing at 175 °C in rev-vdW-DF2. Only bare C atoms and chains become graphite, so any other fragments can jam the face, and delay that by over 100 K.", "rev-vdW-DF2": 448.0, "r²SCAN+rVV10": 448.0, "optB88-vdW": 448.0}, {"member": "Ir(C2H4)2Cp", "note": "No temperature can be given in RPBE. With shared crowding, 573 K. The precursor's carbon has no sink in the model's main runs, so any that stays shuts the face, and limits the growth by assumption. A lack of deposition by the precursor alone, or a window's upper end, is therefore no sign that it's stable. In the other limit, if its carbon can also become graphite with no barrier, which may be too easy, the precursor alone first goes on depositing at 250 °C in rev-vdW-DF2. Only bare C atoms and chains become graphite, so any other fragments can jam the face, and delay that by over 100 K.", "rev-vdW-DF2": 523.0, "r²SCAN+rVV10": 573.0, "optB88-vdW": 523.0}, {"member": "Ir(CH2CHCH2)(CO)3", "note": "With shared crowding, 498 K. As the precursor lands, a ligand already lets go of much of its hold on the metal, so its binding includes that, and its first barriers aren't those of the whole molecule. Whether a search finds such a form is partly chance, and can make similar precursors' binding differ by over 2 eV. The precursor's carbon has no sink in the model's main runs, so any that stays shuts the face, and limits the growth by assumption. A lack of deposition by the precursor alone, or a window's upper end, is therefore no sign that it's stable. In the other limit, if its carbon can also become graphite with no barrier, which may be too easy, the precursor alone first goes on depositing at 175 °C in rev-vdW-DF2. Only bare C atoms and chains become graphite, so any other fragments can jam the face, and delay that by over 100 K.", "rev-vdW-DF2": 448.0, "r²SCAN+rVV10": 448.0, "optB88-vdW": 448.0, "RPBE": 423.0}, {"member": "Ir(CH2CHCH2)3", "note": "No temperature can be given in RPBE. With shared crowding, 473 K. The precursor's carbon has no sink in the model's main runs, so any that stays shuts the face, and limits the growth by assumption. A lack of deposition by the precursor alone, or a window's upper end, is therefore no sign that it's stable. In the other limit, if its carbon can also become graphite with no barrier, which may be too easy, the precursor alone first goes on depositing at 150 °C in rev-vdW-DF2. Only bare C atoms and chains become graphite, so any other fragments can jam the face, and delay that by over 100 K.", "rev-vdW-DF2": 423.0, "r²SCAN+rVV10": 448.0, "optB88-vdW": 423.0}, {"member": "Ir(CH2CHCHCH2)Cp", "note": "No temperature can be given in RPBE. With shared crowding, 523 K. The precursor's carbon has no sink in the model's main runs, so any that stays shuts the face, and limits the growth by assumption. A lack of deposition by the precursor alone, or a window's upper end, is therefore no sign that it's stable. In the other limit, if its carbon can also become graphite with no barrier, which may be too easy, the precursor alone first goes on depositing at 225 °C in rev-vdW-DF2. Only bare C atoms and chains become graphite, so any other fragments can jam the face, and delay that by over 100 K.", "rev-vdW-DF2": 498.0, "optB88-vdW": 523.0}, {"member": "Ir(EtCp)(chd)", "note": "No temperature can be given in RPBE. The precursor's carbon has no sink in the model's main runs, so any that stays shuts the face, and limits the growth by assumption. A lack of deposition by the precursor alone, or a window's upper end, is therefore no sign that it's stable. In the other limit, if its carbon can also become graphite with no barrier, which may be too easy, the precursor alone first goes on depositing at 300 °C in rev-vdW-DF2. Only bare C atoms and chains become graphite, so any other fragments can jam the face, and delay that by over 100 K.", "rev-vdW-DF2": 573.0, "r²SCAN+rVV10": 623.0, "optB88-vdW": 573.0}, {"member": "Ir(EtCp)(cod)", "note": "No temperature can be given in RPBE. With shared crowding, 573 K. The precursor's carbon has no sink in the model's main runs, so any that stays shuts the face, and limits the growth by assumption. A lack of deposition by the precursor alone, or a window's upper end, is therefore no sign that it's stable. In the other limit, if its carbon can also become graphite with no barrier, which may be too easy, the precursor alone first goes on depositing at 325 °C in rev-vdW-DF2. Only bare C atoms and chains become graphite, so any other fragments can jam the face, and delay that by over 100 K.", "r²SCAN+rVV10": 623.0}, {"member": "Ir(MeCp)(chd)", "note": "With shared crowding, 573 K. As the precursor lands, a ligand already lets go of much of its hold on the metal, so its binding includes that, and its first barriers aren't those of the whole molecule. Whether a search finds such a form is partly chance, and can make similar precursors' binding differ by over 2 eV. The precursor's carbon has no sink in the model's main runs, so any that stays shuts the face, and limits the growth by assumption. A lack of deposition by the precursor alone, or a window's upper end, is therefore no sign that it's stable. In the other limit, if its carbon can also become graphite with no barrier, which may be too easy, the precursor alone first goes on depositing at 325 °C in rev-vdW-DF2. Only bare C atoms and chains become graphite, so any other fragments can jam the face, and delay that by over 100 K.", "optB88-vdW": 573.0, "RPBE": 548.0}, {"member": "Ir(MeCp)(cod)", "note": "No temperature can be given in RPBE. The precursor's carbon has no sink in the model's main runs, so any that stays shuts the face, and limits the growth by assumption. A lack of deposition by the precursor alone, or a window's upper end, is therefore no sign that it's stable. In the other limit, if its carbon can also become graphite with no barrier, which may be too easy, the precursor alone first goes on depositing at 325 °C in rev-vdW-DF2. Only bare C atoms and chains become graphite, so any other fragments can jam the face, and delay that by over 100 K.", "r²SCAN+rVV10": 623.0}, {"member": "Ir(acac)(CO)2", "note": "With shared crowding, 473 K. The precursor's carbon has no sink in the model's main runs, so any that stays shuts the face, and limits the growth by assumption. A lack of deposition by the precursor alone, or a window's upper end, is therefore no sign that it's stable. In the other limit, if its carbon can also become graphite with no barrier, which may be too easy, the precursor alone first goes on depositing at 175 °C in rev-vdW-DF2. Only bare C atoms and chains become graphite, so any other fragments can jam the face, and delay that by over 100 K.", "rev-vdW-DF2": 448.0, "r²SCAN+rVV10": 448.0, "optB88-vdW": 473.0, "RPBE": 448.0}, {"member": "Ir(acac)3", "note": "No temperature can be given in RPBE. With shared crowding, 498 K. The precursor's carbon has no sink in the model's main runs, so any that stays shuts the face, and limits the growth by assumption. A lack of deposition by the precursor alone, or a window's upper end, is therefore no sign that it's stable. In the other limit, if its carbon can also become graphite with no barrier, which may be too easy, the precursor alone first goes on depositing at 250 °C in rev-vdW-DF2. Only bare C atoms and chains become graphite, so any other fragments can jam the face, and delay that by over 100 K. Near or below the simulated amounts of C*, DFT's layers rebuild the face or react, so their saturation is unsure, and a real face may go on reacting.", "rev-vdW-DF2": 523.0, "r²SCAN+rVV10": 548.0, "optB88-vdW": 523.0}, {"member": "Ir(cod)Cp", "note": "No temperature can be given in RPBE. The precursor's carbon has no sink in the model's main runs, so any that stays shuts the face, and limits the growth by assumption. A lack of deposition by the precursor alone, or a window's upper end, is therefore no sign that it's stable. In the other limit, if its carbon can also become graphite with no barrier, which may be too easy, the precursor alone first goes on depositing at 300 °C in rev-vdW-DF2. Only bare C atoms and chains become graphite, so any other fragments can jam the face, and delay that by over 100 K.", "rev-vdW-DF2": 573.0, "r²SCAN+rVV10": 573.0}, {"member": "Ir(hfac)(CO)2", "note": "No temperature can be given in rev-vdW-DF2, r²SCAN+rVV10, optB88-vdW and RPBE. The precursor's carbon has no sink in the model's main runs, so any that stays shuts the face, and limits the growth by assumption. A lack of deposition by the precursor alone, or a window's upper end, is therefore no sign that it's stable. In the other limit, if its carbon can also become graphite with no barrier, which may be too easy, the precursor alone still stops up to 650 °C in rev-vdW-DF2. Other residues, or fragments that don't reach bare C, can still shut the face, so that is no sign of stability either."}, {"member": "IrCp(CO)2", "note": "With shared crowding, 573 K. As the precursor lands, a ligand already lets go of much of its hold on the metal, so its binding includes that, and its first barriers aren't those of the whole molecule. Whether a search finds such a form is partly chance, and can make similar precursors' binding differ by over 2 eV. The precursor's carbon has no sink in the model's main runs, so any that stays shuts the face, and limits the growth by assumption. A lack of deposition by the precursor alone, or a window's upper end, is therefore no sign that it's stable. In the other limit, if its carbon can also become graphite with no barrier, which may be too easy, the precursor alone first goes on depositing at 250 °C in rev-vdW-DF2. Only bare C atoms and chains become graphite, so any other fragments can jam the face, and delay that by over 100 K.", "rev-vdW-DF2": 523.0, "r²SCAN+rVV10": 523.0, "optB88-vdW": 623.0}]}, {"quantity": "the width of the film's window of self-limited growth up to 400 °C, in K (25 for each temperature in it)", "methods_and_checks": ["Our own mean-field simulations of thermal ALD on one face of the film, every 25 °C from 50 to 650 °C, with rate constants from plane-wave DFT: rev-vdW-DF2's structures and vibrations, and each functional's single points. Doses are 10 Pa of the precursor for 2 s and 100 Pa of each co-reactant for 10 s. optB88-vdW is close kin to rev-vdW-DF2, and RPBE has no dispersion, which can give a molecule a false barrier to landing. The model has only the film's own surface and buries free carbon only where a quantity says so, so it can miss the decomposition that ends a real window. It assumes that by-products never return, so that an uphill cycle can run, that a dose of Si or B limits itself, and that just one layer of a compound film can react in a cycle, and mixes freely. It also assumes that H and a co-reactant's own species don't crowd the precursor's, though in DFT's layers they do. Many windows rest on that, so a note gives rev-vdW-DF2's value with shared crowding where it differs. Each cycle has its own list of steps, whose choice can change a carbon-bearing precursor's growth hundreds of times, and decide whether there is any. A full layer can jam, since a step's products need their whole size in it, which can give a false lack of growth. Growth can be very sensitive to those sizes: making one residue 7% smaller cut one cycle's a hundredfold, and giving fragments that differ only in H their own sizes, in place of one, moved some onsets by over 200 K, in several functionals alike. Growth counts as the film's where it's near its composition, the precursor doesn't go on depositing with its residues, and no one foreign solid stays favoured, with over one atom a nm² of its foreign elements on the face, through all the doses (in unlimited growth, the precursor's) of the last cycle, or of most of the last ones where they swing. One usually is after some dose, so a real film may be impure. Growth doesn't count as self-limited where a longer dose of the precursor, or of a co-reactant with Al or Zn, was found to raise the deposit steeply, to several layers. All four functionals put every checked deposition from a halide, a carbonyl or RuO4 too far uphill, by about half of its enthalpy's mean size, so a lack of growth, or etching, may be false even where they agree. This model missed our pass mark against published processes (70% of each outcome right, and temperatures within 50 K, better than guessing their median and 75% in order). So did an earlier version, whose cases guided its changes. It ran at its own doses, on flat faces, and is fitted to no case, but wasn't built blind to any. Growth counted, self-limited or not, at any temperature that the paper tried, unless one foreign solid stayed favoured. The figures are rev-vdW-DF2's. Its new cases are too few for a pass. Of 6 processes that grew the metal, it grew it in 3, but all of those are just old cases with one more dose. In 6 that grew an oxide or a nitride, it grew no metal, but nothing else either. For 7 precursors, its temperatures of decomposition were a mean 219 K from the published ones (42% of the absolute temperature; +162 K with its sign), or 120 K (23%; +40 K) if their carbon can become graphite, against 85 K for guessing their median. Many of the published ones are only upper bounds, and one is disputed. On the old cases, which are no test of the changes, it grew the metal in 19 of the 24 that did (RPBE in 4, and rev-vdW-DF2 in 2 if every adsorbate crowds every other), and wrongly in 3 of the 11 that didn't. It was off by 78 K (16%; +58 K) in 18 lowest reported temperatures of growth, against 47 K for guessing, and by 267 K (50%; +255 K) in 8 of decomposition, or 126 K (24%; +37 K) with graphite, against 86 K. Temperatures outside 50 to 650 °C count as those ends, and without graphite 9 of the 15 precursors didn't decompose below 650 °C. Most of the processes that grew the metal burn the ligands of Ru, Rh or Ir, and none confirms the model's growth from a chloride, or of a silicide or an aluminide. The model also missed our pass mark on published processes for Co, Cu, Ni, Pt, W and four nitrides, with no silicide or aluminide among them. They were listed beforehand, but the model was then changed after runs on closely related cycles, and a few weren't calculated. In rev-vdW-DF2 it grew the metal in 13 of 15 that did (7 if every adsorbate crowds every other, and 4 in RPBE), though two of those were only a Cu precursor's own decomposition. The count stayed at 13 until more of nitrogen's steps were added, which made it 14, but that came after these results had been seen, so the gain is no test. It grew the metal in just 2 of 12 more that had been set aside as poorer tests. It grew a conducting nitride in 2 of 10 that did, and only from 450 °C. Of 28 that gave an oxide, another nitride or nothing, it wrongly grew the conductor in 11 (4 with that crowding), and nothing in 14. With O₂ or O₃ as the only co-reactant, all 12 processes of Co, Cu, Ni and W really gave oxides, but it gave the metal in 7. It was off by a mean 122 K (23% of the absolute temperature; +89 K with its sign) in 11 lowest reported temperatures of growth, most of all on the nitrides, against 79 K for guessing their median. In 11 temperatures of decomposition, many only bounds and none on Cu or Ni, it was off by 264 K (51%; +264 K), or 135 K (26%; +84 K) with graphite, against 66 K. Those figures count as 650 °C the 2 that didn't grow below that, and the 7 that didn't decompose (1 with graphite)."], "members": [{"member": "Ir(C2H4)2(acac)", "note": "With shared crowding, 0 K. The precursor's own deposition leaves 0 K of rev-vdW-DF2's window if its carbon can also become graphite with no barrier. At 375 °C rev-vdW-DF2 favours solid C after Ir(C2H4)2(acac), by 1.10 eV an atom. The model keeps such atoms on top, for another dose to remove, so a real film may be less pure, or that solid. As the precursor lands, a ligand already lets go of much of its hold on the metal, so its binding includes that, and its first barriers aren't those of the whole molecule. Whether a search finds such a form is partly chance, and can make similar precursors' binding differ by over 2 eV. The precursor's carbon has no sink in the model's main runs, so any that stays shuts the face, and limits the growth by assumption. A lack of deposition by the precursor alone, or a window's upper end, is therefore no sign that it's stable. In the other limit, if its carbon can also become graphite with no barrier, which may be too easy, the precursor alone first goes on depositing at 175 °C in rev-vdW-DF2. Only bare C atoms and chains become graphite, so any other fragments can jam the face, and delay that by over 100 K. At 300 to 325 °C in optB88-vdW the cycles don't settle, but swing, and their mean is given. Such swings need the model's uniform layer, and may not be real.", "rev-vdW-DF2": 75.0, "r²SCAN+rVV10": 50.0, "optB88-vdW": 100.0, "RPBE": 0.0}, {"member": "Ir(C2H4)2Cp", "note": "With shared crowding, 0 K. The precursor's own deposition leaves 0 K of rev-vdW-DF2's window if its carbon can also become graphite with no barrier. At 375 °C rev-vdW-DF2 favours solid C after Ir(C2H4)2Cp, by 1.01 eV an atom. The model keeps such atoms on top, for another dose to remove, so a real film may be less pure, or that solid. The precursor's carbon has no sink in the model's main runs, so any that stays shuts the face, and limits the growth by assumption. A lack of deposition by the precursor alone, or a window's upper end, is therefore no sign that it's stable. In the other limit, if its carbon can also become graphite with no barrier, which may be too easy, the precursor alone first goes on depositing at 250 °C in rev-vdW-DF2. Only bare C atoms and chains become graphite, so any other fragments can jam the face, and delay that by over 100 K. At 325 to 350 °C in rev-vdW-DF2; 300 to 325 °C in optB88-vdW the cycles don't settle, but swing, and their mean is given. Such swings need the model's uniform layer, and may not be real.", "rev-vdW-DF2": 75.0, "r²SCAN+rVV10": 50.0, "optB88-vdW": 75.0, "RPBE": 0.0}, {"member": "Ir(CH2CHCH2)(CO)3", "note": "As the precursor lands, a ligand already lets go of much of its hold on the metal, so its binding includes that, and its first barriers aren't those of the whole molecule. Whether a search finds such a form is partly chance, and can make similar precursors' binding differ by over 2 eV. The precursor's carbon has no sink in the model's main runs, so any that stays shuts the face, and limits the growth by assumption. A lack of deposition by the precursor alone, or a window's upper end, is therefore no sign that it's stable. In the other limit, if its carbon can also become graphite with no barrier, which may be too easy, the precursor alone first goes on depositing at 175 °C in rev-vdW-DF2. Only bare C atoms and chains become graphite, so any other fragments can jam the face, and delay that by over 100 K.", "rev-vdW-DF2": 0.0, "r²SCAN+rVV10": 0.0, "optB88-vdW": 0.0, "RPBE": 0.0}, {"member": "Ir(CH2CHCH2)3", "note": "With shared crowding, 0 K. The precursor's own deposition leaves 0 K of rev-vdW-DF2's window if its carbon can also become graphite with no barrier. At 375 °C rev-vdW-DF2 favours solid C after Ir(CH2CHCH2)3, by 1.09 eV an atom. The model keeps such atoms on top, for another dose to remove, so a real film may be less pure, or that solid. The precursor's carbon has no sink in the model's main runs, so any that stays shuts the face, and limits the growth by assumption. A lack of deposition by the precursor alone, or a window's upper end, is therefore no sign that it's stable. In the other limit, if its carbon can also become graphite with no barrier, which may be too easy, the precursor alone first goes on depositing at 150 °C in rev-vdW-DF2. Only bare C atoms and chains become graphite, so any other fragments can jam the face, and delay that by over 100 K. At 300 °C in optB88-vdW the cycles don't settle, but swing, and their mean is given. Such swings need the model's uniform layer, and may not be real.", "rev-vdW-DF2": 75.0, "r²SCAN+rVV10": 25.0, "optB88-vdW": 75.0, "RPBE": 0.0}, {"member": "Ir(CH2CHCHCH2)Cp", "note": "With shared crowding, 0 K. The precursor's own deposition leaves 0 K of rev-vdW-DF2's window if its carbon can also become graphite with no barrier. At 375 °C rev-vdW-DF2 favours solid C after Ir(CH2CHCHCH2)Cp, by 1.11 eV an atom. The model keeps such atoms on top, for another dose to remove, so a real film may be less pure, or that solid. The precursor's carbon has no sink in the model's main runs, so any that stays shuts the face, and limits the growth by assumption. A lack of deposition by the precursor alone, or a window's upper end, is therefore no sign that it's stable. In the other limit, if its carbon can also become graphite with no barrier, which may be too easy, the precursor alone first goes on depositing at 225 °C in rev-vdW-DF2. Only bare C atoms and chains become graphite, so any other fragments can jam the face, and delay that by over 100 K. At 325 to 350 °C in rev-vdW-DF2; 350 °C in optB88-vdW the cycles don't settle, but swing, and their mean is given. Such swings need the model's uniform layer, and may not be real.", "rev-vdW-DF2": 75.0, "r²SCAN+rVV10": 50.0, "optB88-vdW": 75.0, "RPBE": 0.0}, {"member": "Ir(EtCp)(chd)", "note": "With shared crowding, 0 K. The precursor's own deposition leaves 0 K of rev-vdW-DF2's window if its carbon can also become graphite with no barrier. At 375 °C, in most or all of the last cycles, rev-vdW-DF2 favours solid C after Ir(EtCp)(chd), by 0.87 eV an atom. The model keeps such atoms on top, for another dose to remove, so a real film may be less pure, or that solid. The precursor's carbon has no sink in the model's main runs, so any that stays shuts the face, and limits the growth by assumption. A lack of deposition by the precursor alone, or a window's upper end, is therefore no sign that it's stable. In the other limit, if its carbon can also become graphite with no barrier, which may be too easy, the precursor alone first goes on depositing at 300 °C in rev-vdW-DF2. Only bare C atoms and chains become graphite, so any other fragments can jam the face, and delay that by over 100 K. At 350 to 375 °C in rev-vdW-DF2; 325 to 350 °C in optB88-vdW the cycles don't settle, but swing, and their mean is given. Such swings need the model's uniform layer, and may not be real.", "rev-vdW-DF2": 75.0, "r²SCAN+rVV10": 25.0, "optB88-vdW": 75.0, "RPBE": 0.0}, {"member": "Ir(EtCp)(cod)", "note": "With shared crowding, 0 K. The precursor's own deposition leaves 0 K of rev-vdW-DF2's window if its carbon can also become graphite with no barrier. At 375 °C, in most or all of the last cycles, rev-vdW-DF2 favours solid C after Ir(EtCp)(cod), by 0.83 eV an atom. The model keeps such atoms on top, for another dose to remove, so a real film may be less pure, or that solid. The precursor's carbon has no sink in the model's main runs, so any that stays shuts the face, and limits the growth by assumption. A lack of deposition by the precursor alone, or a window's upper end, is therefore no sign that it's stable. In the other limit, if its carbon can also become graphite with no barrier, which may be too easy, the precursor alone first goes on depositing at 325 °C in rev-vdW-DF2. Only bare C atoms and chains become graphite, so any other fragments can jam the face, and delay that by over 100 K. At 350 to 375 °C in rev-vdW-DF2; 375 °C in r²SCAN+rVV10; 350 °C in optB88-vdW the cycles don't settle, but swing, and their mean is given. Such swings need the model's uniform layer, and may not be real.", "rev-vdW-DF2": 75.0, "r²SCAN+rVV10": 25.0, "optB88-vdW": 75.0, "RPBE": 0.0}, {"member": "Ir(MeCp)(chd)", "note": "With shared crowding, 0 K. The precursor's own deposition leaves 0 K of rev-vdW-DF2's window if its carbon can also become graphite with no barrier. At 400 °C rev-vdW-DF2 favours solid C after Ir(MeCp)(chd), by 0.93 eV an atom. The model keeps such atoms on top, for another dose to remove, so a real film may be less pure, or that solid. As the precursor lands, a ligand already lets go of much of its hold on the metal, so its binding includes that, and its first barriers aren't those of the whole molecule. Whether a search finds such a form is partly chance, and can make similar precursors' binding differ by over 2 eV. The precursor's carbon has no sink in the model's main runs, so any that stays shuts the face, and limits the growth by assumption. A lack of deposition by the precursor alone, or a window's upper end, is therefore no sign that it's stable. In the other limit, if its carbon can also become graphite with no barrier, which may be too easy, the precursor alone first goes on depositing at 325 °C in rev-vdW-DF2. Only bare C atoms and chains become graphite, so any other fragments can jam the face, and delay that by over 100 K. At 350 to 375 °C in rev-vdW-DF2 the cycles don't settle, but swing, and their mean is given. Such swings need the model's uniform layer, and may not be real.", "rev-vdW-DF2": 50.0, "r²SCAN+rVV10": 25.0, "optB88-vdW": 50.0, "RPBE": 0.0}, {"member": "Ir(MeCp)(cod)", "note": "With shared crowding, 0 K. The precursor's own deposition leaves 0 K of rev-vdW-DF2's window if its carbon can also become graphite with no barrier. At 400 °C rev-vdW-DF2 favours solid C after Ir(MeCp)(cod), by 0.92 eV an atom. The model keeps such atoms on top, for another dose to remove, so a real film may be less pure, or that solid. The precursor's carbon has no sink in the model's main runs, so any that stays shuts the face, and limits the growth by assumption. A lack of deposition by the precursor alone, or a window's upper end, is therefore no sign that it's stable. In the other limit, if its carbon can also become graphite with no barrier, which may be too easy, the precursor alone first goes on depositing at 325 °C in rev-vdW-DF2. Only bare C atoms and chains become graphite, so any other fragments can jam the face, and delay that by over 100 K. At 350 to 375 °C in rev-vdW-DF2; 350 °C in optB88-vdW the cycles don't settle, but swing, and their mean is given. Such swings need the model's uniform layer, and may not be real.", "rev-vdW-DF2": 50.0, "r²SCAN+rVV10": 25.0, "optB88-vdW": 75.0, "RPBE": 0.0}, {"member": "Ir(acac)(CO)2", "note": "With shared crowding, 0 K. The precursor's own deposition leaves 0 K of rev-vdW-DF2's window if its carbon can also become graphite with no barrier. At 375 °C rev-vdW-DF2 favours solid C after Ir(acac)(CO)2, by 1.00 eV an atom. The model keeps such atoms on top, for another dose to remove, so a real film may be less pure, or that solid. The precursor's carbon has no sink in the model's main runs, so any that stays shuts the face, and limits the growth by assumption. A lack of deposition by the precursor alone, or a window's upper end, is therefore no sign that it's stable. In the other limit, if its carbon can also become graphite with no barrier, which may be too easy, the precursor alone first goes on depositing at 175 °C in rev-vdW-DF2. Only bare C atoms and chains become graphite, so any other fragments can jam the face, and delay that by over 100 K. At 300 to 325 °C in optB88-vdW the cycles don't settle, but swing, and their mean is given. Such swings need the model's uniform layer, and may not be real.", "rev-vdW-DF2": 100.0, "r²SCAN+rVV10": 50.0, "optB88-vdW": 75.0, "RPBE": 0.0}, {"member": "Ir(acac)3", "note": "With shared crowding, 25 K. The precursor's own deposition leaves 0 K of rev-vdW-DF2's window if its carbon can also become graphite with no barrier. At 375 °C rev-vdW-DF2 favours solid C after Ir(acac)3, by 0.36 eV an atom. The model keeps such atoms on top, for another dose to remove, so a real film may be less pure, or that solid. The precursor's carbon has no sink in the model's main runs, so any that stays shuts the face, and limits the growth by assumption. A lack of deposition by the precursor alone, or a window's upper end, is therefore no sign that it's stable. In the other limit, if its carbon can also become graphite with no barrier, which may be too easy, the precursor alone first goes on depositing at 250 °C in rev-vdW-DF2. Only bare C atoms and chains become graphite, so any other fragments can jam the face, and delay that by over 100 K. Near or below the simulated amounts of C*, DFT's layers rebuild the face or react, so their saturation is unsure, and a real face may go on reacting.", "rev-vdW-DF2": 75.0, "r²SCAN+rVV10": 25.0, "optB88-vdW": 100.0, "RPBE": 0.0}, {"member": "Ir(cod)Cp", "note": "With shared crowding, 0 K. The precursor's own deposition leaves 0 K of rev-vdW-DF2's window if its carbon can also become graphite with no barrier. At 375 °C, in most or all of the last cycles, rev-vdW-DF2 favours solid C after Ir(cod)Cp, by 0.92 eV an atom. The model keeps such atoms on top, for another dose to remove, so a real film may be less pure, or that solid. The precursor's carbon has no sink in the model's main runs, so any that stays shuts the face, and limits the growth by assumption. A lack of deposition by the precursor alone, or a window's upper end, is therefore no sign that it's stable. In the other limit, if its carbon can also become graphite with no barrier, which may be too easy, the precursor alone first goes on depositing at 300 °C in rev-vdW-DF2. Only bare C atoms and chains become graphite, so any other fragments can jam the face, and delay that by over 100 K. At 325 to 375 °C in rev-vdW-DF2; 350 °C in optB88-vdW the cycles don't settle, but swing, and their mean is given. Such swings need the model's uniform layer, and may not be real.", "rev-vdW-DF2": 75.0, "r²SCAN+rVV10": 25.0, "optB88-vdW": 75.0, "RPBE": 0.0}, {"member": "Ir(hfac)(CO)2", "note": "With shared crowding, 0 K. At 375 °C rev-vdW-DF2 favours solid C after Ir(hfac)(CO)2, by 0.73 eV an atom. The model keeps such atoms on top, for another dose to remove, so a real film may be less pure, or that solid. The precursor's carbon has no sink in the model's main runs, so any that stays shuts the face, and limits the growth by assumption. A lack of deposition by the precursor alone, or a window's upper end, is therefore no sign that it's stable. In the other limit, if its carbon can also become graphite with no barrier, which may be too easy, the precursor alone still stops up to 650 °C in rev-vdW-DF2. Other residues, or fragments that don't reach bare C, can still shut the face, so that is no sign of stability either. At 325 °C in rev-vdW-DF2; 300 to 325 °C in optB88-vdW; 375 to 400 and 475 °C in RPBE the cycles don't settle, but swing, and their mean is given. Such swings need the model's uniform layer, and may not be real.", "rev-vdW-DF2": 100.0, "r²SCAN+rVV10": 50.0, "optB88-vdW": 75.0, "RPBE": 0.0}, {"member": "IrCp(CO)2", "note": "With shared crowding, 0 K. The precursor's own deposition leaves 0 K of rev-vdW-DF2's window if its carbon can also become graphite with no barrier. At 400 °C rev-vdW-DF2 favours solid C after IrCp(CO)2, by 1.30 eV an atom. The model keeps such atoms on top, for another dose to remove, so a real film may be less pure, or that solid. As the precursor lands, a ligand already lets go of much of its hold on the metal, so its binding includes that, and its first barriers aren't those of the whole molecule. Whether a search finds such a form is partly chance, and can make similar precursors' binding differ by over 2 eV. The precursor's carbon has no sink in the model's main runs, so any that stays shuts the face, and limits the growth by assumption. A lack of deposition by the precursor alone, or a window's upper end, is therefore no sign that it's stable. In the other limit, if its carbon can also become graphite with no barrier, which may be too easy, the precursor alone first goes on depositing at 250 °C in rev-vdW-DF2. Only bare C atoms and chains become graphite, so any other fragments can jam the face, and delay that by over 100 K.", "rev-vdW-DF2": 50.0, "r²SCAN+rVV10": 25.0, "optB88-vdW": 50.0, "RPBE": 0.0}, {"member": "IrF6", "note": "IrF4 leaves as fast as its vapour pressure in the model allows at 50 °C in r²SCAN+rVV10; 50 °C in optB88-vdW. That rate is an upper bound, and the pressure can be several powers of ten off, so any etching, onset or end of growth there is unsure. Whether the film grows up to 400 °C in rev-vdW-DF2 is reversed if a metal atom can join or leave the film with one halogen, as at a kink.", "rev-vdW-DF2": 0.0, "r²SCAN+rVV10": 0.0, "optB88-vdW": 0.0, "RPBE": 0.0}], "agreement": {"margin": 25.0, "all methods but RPBE": {"on_each_member's_sign": {"agree": 5, "disagree": 0, "too_close_to_tell": 10}, "on_each_pair's_order": {"agree": 10, "disagree": 0, "too_close_to_tell": 95}}, "all methods": {"on_each_member's_sign": {"agree": 0, "disagree": 0, "too_close_to_tell": 15}, "on_each_pair's_order": {"agree": 0, "disagree": 0, "too_close_to_tell": 105}}, "r²SCAN+rVV10 against rev-vdW-DF2": {"on_each_member's_sign": {"agree": 5, "disagree": 0, "too_close_to_tell": 10}, "on_each_pair's_order": {"agree": 10, "disagree": 0, "too_close_to_tell": 95}, "mean_difference": -33.3, "mean_absolute_difference_as_percent_of_the_mean_size": 52.6, "mean_absolute_difference_in_changes_between_members_as_percent_of_their_mean_size": 64.1}, "optB88-vdW against rev-vdW-DF2": {"on_each_member's_sign": {"agree": 13, "disagree": 0, "too_close_to_tell": 2}, "on_each_pair's_order": {"agree": 26, "disagree": 0, "too_close_to_tell": 79}, "mean_difference": 1.67, "mean_absolute_difference_as_percent_of_the_mean_size": 13.2, "mean_absolute_difference_in_changes_between_members_as_percent_of_their_mean_size": 48.4}, "RPBE against rev-vdW-DF2": {"on_each_member's_sign": {"agree": 0, "disagree": 0, "too_close_to_tell": 15}, "on_each_pair's_order": {"agree": 0, "disagree": 0, "too_close_to_tell": 105}, "mean_difference": -63.3, "mean_absolute_difference_as_percent_of_the_mean_size": 100.0, "mean_absolute_difference_in_changes_between_members_as_percent_of_their_mean_size": 100.0}}}]}